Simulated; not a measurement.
{"material": "P-31m Ta₂N(0001) on Fm-3m LaN(100)", "family": "metals on semiconductors and insulators", "design": {"substrate": "LaN", "film": "Ta2N", "fit": 1}, "method": "One abrupt interface between two stoichiometric slabs in vacuum, at 0 K, with the film strained to the substrate. Each crystal was relaxed beforehand in r²SCAN+rVV10 in VASP. The learned potential PET-MAD ranked its faces and endings, and with D3 chose the arrangement, and but for a ferromagnet set the film's thinning and inner displacements and each slab's far face, which DFT holds as they are. r²SCAN+rVV10 in our DFT code (PAW, 480 eV, dipole correction) relaxed up to 6 Å on each side of the interface, and the same atoms of each slab alone, for up to three pairs of endings. The values are those of the pair with the highest work of separation less what its two cuts cost in the potential. Band edges are those of the unstrained bulk crystals in HSE06, plus any spin–orbit shift from r²SCAN in VASP, lined up by the atoms' potentials in each slab's middle, and followed to the interface along any field there.", "check_against_measurements": {"summary": "The barriers were compared with published measurements on 249 pairs, whatever face was measured and with a pair's two barriers related by its measured gap, and were 0.45 eV off for electrons and 0.53 for holes (root mean square), with the largest misses on wide gaps. Their differences between two substrates under one metal beat predicting none, though for electrons only narrowly without the gaps of over 5 eV, but those between two metals on one substrate didn't: they were 0.44 eV off against 0.38, though 70% of those measured at 0.2 eV or more had the right sign. The works were compared with those of 62 pairs, mostly from liquid drops on ceramics or glass and then raised by 28% (the median by which the solid metals' calculated surface energies exceed their liquids' measured surface tensions), and were 0.76 J/m² too high on average, most of all on nitrides, SiC and diamond, and their differences were worse than predicting none (1.04 against 0.54 J/m²). The dipole is unchecked. Where two metals' barriers were calculated to differ by 0.65 eV or more, the measured difference was typically a third of that, so a ranking of metals is the calculation's, and may not hold in real contacts. The 25 electron barriers that were calculated at 0.6 eV or less, with 1.5 eV or more for holes, were 0.5 eV too low on average. About a fifth of the library was added after this comparison: most of its magnets, ordered alloys and semimetals, every crystal of over 24 atoms, and those with Pr, Nd or a noble gas. Eleven electron barriers with those metals, seven of them Cr's, were then 0.77 eV off, or 0.43 without Cr on BN, which was 2.2 eV too low. Three more were stopped unfinished.", "properties": {"electron barrier": {"bar": "missed, with an error in a change of substrate of 0.63 eV, against a bar of 0.40 and 1.31 for predicting no change", "least_change_taken_as_resolved": "0.65 eV"}, "hole barrier": {"bar": "missed, with an error in a change of substrate of 0.80 eV, against a bar of 0.40 and 1.71 for predicting no change", "least_change_taken_as_resolved": "0.8 eV"}}, "failed": {"a barrier's change between two metals on one substrate": "an error of 0.44 eV, against a bar of 0.40 and 0.38 for predicting no change", "work of separation": "an error in a change of 1.04 J/m², against a bar of 0.45 and 0.54 for predicting no change"}}, "known_limit": "Against measurements of liquid metals on crystals with a gap, this method's works of separation did worse than predicting no change. They are those of ideal, clean faces, and can be many times the measured ones, above all on diamond, SiC and nitrides. Where a line on other endings gives only their values, their warnings weren't printed. Such an ending may have a field, charge in its bands, next to no gap or rearranged atoms, as about half of those in a test of junctions did. Our DFT code often warns that a k-mesh, which is shifted off Γ, lacks the crystal's symmetry. For 107 bulk crystals with that warning, the HSE06 gaps were within 0.1 eV of VASP's. Its effect on the slabs is untested.", "warnings": ["Nothing tests whether the two crystals would react, or whether this interface could be grown. Other faces, endings or oxygen contents can give very different values."], "caution": "Some of these results are doubtful; see the notes after them.", "substrate": {"formula": "LaN", "space_group": "Fm-3m", "lattice_lengths_A": [5.29, 5.29, 5.29], "face": "(100)", "cells_in_the_ending": 1, "outer_planes_before_relaxing": "LaN, LaN at 2.6 Å", "hse06_gap_eV": 0.64, "spin_orbit_coupling_included": true, "bare_ionisation_energy_eV": 3.41, "bare_electron_affinity_eV": 2.77}, "film": {"formula": "Ta2N", "space_group": "P-31m", "lattice_lengths_A": [5.279, 5.279, 4.923], "face": "(0001)", "cells_in_the_ending": 1, "outer_planes_before_relaxing": "Ta₃, N at 1.2 Å, Ta₃ at 2.4 Å", "bare_work_function_eV": 5.0}, "fit": "3 cells of Ta₂N(0001) on 5 of LaN(100), with [11-20] along [001], in 70.0 Å² and 171 atoms; the film is strained by +0.2% and −3.6% in the plane and +2.1% along its normal", "values": {"electron_barrier_eV": -0.64, "hole_barrier_eV": 1.28, "work_of_separation_J_per_m2": 2.82, "shortest_distance_across_A": 1.97, "interface_dipole_eV": 2.88}, "standard_errors": {"electron_barrier_eV": 0.64, "hole_barrier_eV": 0.64}, "definitions": {"electron_barrier_eV": "The substrate's conduction edge less the Fermi level.", "hole_barrier_eV": "The Fermi level less the substrate's valence edge.", "work_of_separation_J_per_m2": "The energy to part the interface into two relaxed slabs, with the film still strained.", "shortest_distance_across_A": "The shortest distance between an atom of the substrate and one of the film.", "interface_dipole_eV": "How far joining raises the film's levels against the substrate's, from where a common vacuum level puts them.", "standard_errors": "Rough allowances for tied endings, a field in a slab or charge in r²SCAN's bands. They aren't statistical, and leave out the method's own error."}, "search": ["the learned potential PET-MAD, with D3's dispersion, relaxed 30 placings of 3 pairs of endings, and has a work of separation of 3.20 J/m² for this one", "LaN ends, before relaxing and in one cell of its face, in LaN, LaN at 2.6 Å", "Ta₂N ends, before relaxing and in one cell of its face, in Ta₃, N at 1.2 Å, Ta₃ at 2.4 Å"], "other_endings": ["in the same DFT with Ta₂N ending in N, Ta₃ at 1.2 Å, N at 2.5 Å, which ranks 0.39 J/m² behind: electron barrier −0.54 eV, hole barrier 1.18 eV, dipole +2.67 eV and work of separation 2.15 J/m²"], "bonding": "shortest distance across 1.97 Å (Ta–N, the film's atom first); contacts within 1.17 times their covalent radii and 0.7 Å of both atoms' shortest: Ta–N 8.6 per nm² at 1.97–2.19 Å, Ta–La 5.7 per nm² at 2.75–2.87 Å", "structure": {"cell_A": [[3.741, 3.741, 0.0], [-11.222, 7.481, 0.0], [0.0, 0.0, 50.4]], "symbols": "La N La N La N La N La N La N La N La N La N La N La N La N La N La N La N La N La N La N La N La N La N La N La N La N La N La N La N La N La N La N La N La N La N La N La N La N La N La N La N La N La N La N La N La N La N N N Ta Ta Ta N Ta Ta Ta N N Ta Ta Ta N Ta Ta Ta N N Ta Ta Ta N Ta Ta Ta N N Ta Ta Ta N Ta Ta Ta N N Ta Ta Ta N Ta Ta Ta N N Ta Ta Ta N Ta Ta Ta N N Ta Ta Ta N Ta Ta Ta N N Ta Ta Ta N Ta Ta Ta N N Ta Ta Ta N Ta Ta Ta", "substrate_atoms": 90, "positions_from_the_learned_potential_A": [[-7.48, 7.48, 6.74], [-5.62, 9.34, 6.84], [-5.61, 9.35, 9.27], [-7.48, 7.48, 9.19], [-7.48, 7.48, 11.86], [-5.61, 9.35, 11.86], [-5.61, 9.35, 14.51], [-7.48, 7.48, 14.51], [-7.48, 7.48, 17.15], [-5.61, 9.35, 17.15], [-5.61, 9.35, 19.8], [-7.48, 7.48, 19.8], [-7.48, 7.48, 22.44], [-5.61, 9.35, 22.44], [-5.62, 9.35, 24.98], [-7.46, 7.46, 24.96], [-7.4, 7.38, 27.4], [-5.69, 9.39, 27.79], [-3.74, 3.74, 6.74], [-1.88, 5.6, 6.84], [-1.87, 5.61, 9.27], [-3.74, 3.74, 9.19], [-3.74, 3.74, 11.86], [-1.87, 5.61, 11.86], [-1.87, 5.61, 14.51], [-3.74, 3.74, 14.51], [-3.74, 3.74, 17.15], [-1.87, 5.61, 17.15], [-1.87, 5.61, 19.8], [-3.74, 3.74, 19.8], [-3.74, 3.74, 22.44], [-1.87, 5.61, 22.44], [-1.86, 5.61, 24.97], [-3.75, 3.75, 24.94], [-3.79, 3.85, 27.35], [-1.78, 5.57, 27.71], [-3.74, 7.48, 6.74], [-5.62, 5.6, 6.84], [-5.61, 5.61, 9.27], [-3.74, 7.48, 9.19], [-3.74, 7.48, 11.86], [-5.61, 5.61, 11.86], [-5.61, 5.61, 14.51], [-3.74, 7.48, 14.51], [-3.74, 7.48, 17.15], [-5.61, 5.61, 17.15], [-5.61, 5.61, 19.8], [-3.74, 7.48, 19.8], [-3.74, 7.48, 22.44], [-5.61, 5.61, 22.44], [-5.61, 5.62, 24.86], [-3.74, 7.49, 25.17], [-3.72, 7.5, 27.74], [-5.65, 5.61, 28.44], [0.0, 0.0, 6.74], [-9.36, 9.34, 6.84], [-9.35, 9.35, 9.27], [-0.0, 0.0, 9.19], [0.0, 0.0, 11.86], [1.87, 1.87, 11.86], [1.87, 1.87, 14.51], [0.0, 0.0, 14.51], [0.0, 0.0, 17.15], [1.87, 1.87, 17.15], [1.87, 1.87, 19.8], [-11.22, 7.48, 19.8], [0.0, 0.0, 22.44], [-9.35, 9.35, 22.44], [-9.35, 9.33, 24.98], [3.73, 3.73, 25.09], [3.65, 3.77, 27.62], [-9.16, 9.07, 27.81], [0.0, 3.74, 6.74], [-1.88, 1.86, 6.84], [-1.87, 1.87, 9.27], [-0.0, 3.74, 9.19], [0.0, 3.74, 11.86], [-1.87, 1.87, 11.86], [-1.87, 1.87, 14.51], [-0.0, 3.74, 14.51], [-0.0, 3.74, 17.15], [-1.87, 1.87, 17.15], [-1.87, 1.87, 19.8], [0.0, 3.74, 19.8], [-0.0, 3.74, 22.44], [-1.87, 1.87, 22.44], [-1.87, 1.86, 24.98], [0.01, 3.73, 25.09], [0.06, 3.68, 27.58], [-2.09, 2.09, 27.75], [-6.15, 5.05, 43.66], [-3.23, 5.89, 43.65], [-2.82, 4.23, 42.62], [-4.92, 6.26, 42.7], [-2.04, 7.12, 42.69], [-5.35, 7.93, 41.39], [-1.61, 5.43, 40.22], [-4.53, 4.6, 40.18], [-3.69, 7.51, 40.18], [-6.2, 5.02, 38.93], [-3.27, 5.83, 38.93], [-2.88, 4.17, 37.64], [-4.95, 6.25, 37.66], [-2.04, 7.08, 37.66], [-5.37, 7.91, 36.41], [-1.61, 5.43, 35.17], [-4.51, 4.58, 35.14], [-3.71, 7.48, 35.16], [-6.23, 4.98, 33.88], [-3.25, 5.82, 33.85], [-2.78, 4.22, 32.45], [-4.99, 6.25, 32.69], [-1.97, 7.08, 32.58], [-5.48, 7.94, 31.41], [-1.62, 5.55, 29.71], [-4.58, 4.67, 30.03], [-3.69, 7.37, 30.54], [-1.16, 3.81, 43.66], [1.75, 4.64, 43.65], [2.17, 2.98, 42.62], [0.07, 5.01, 42.7], [-0.79, 2.13, 42.69], [-4.1, 2.94, 41.39], [-0.37, 0.44, 40.22], [0.46, 3.35, 40.18], [-2.44, 2.52, 40.18], [-1.22, 3.77, 38.93], [1.71, 4.59, 38.93], [2.11, 2.92, 37.64], [0.04, 5.0, 37.66], [-0.79, 2.1, 37.66], [-4.12, 2.92, 36.41], [-0.4, 0.44, 35.22], [0.43, 3.34, 35.18], [-2.47, 2.53, 35.15], [-1.21, 3.81, 33.87], [1.66, 4.55, 33.92], [2.08, 2.84, 32.67], [0.07, 5.06, 32.52], [-0.79, 2.07, 32.74], [-4.04, 2.96, 31.26], [3.25, 4.01, 30.49], [0.22, 3.34, 30.44], [-2.38, 2.34, 29.73], [-7.39, 10.04, 43.66], [-8.22, 7.13, 43.65], [-7.81, 5.48, 42.62], [-9.9, 7.5, 42.7], [-7.03, 8.37, 42.69], [0.88, 1.69, 41.39], [-6.6, 6.68, 40.22], [-5.77, 9.59, 40.18], [-8.68, 8.75, 40.18], [-7.45, 10.01, 38.93], [-8.26, 7.08, 38.93], [-7.87, 5.41, 37.64], [-9.94, 7.49, 37.66], [-7.03, 8.33, 37.66], [0.87, 1.68, 36.41], [-6.6, 6.64, 35.2], [-5.79, 9.56, 35.19], [-8.7, 8.72, 35.2], [-7.47, 9.98, 33.96], [-8.27, 7.06, 33.95], [-7.93, 5.42, 32.64], [-9.95, 7.46, 32.7], [-7.07, 8.32, 32.64], [0.86, 1.6, 31.46], [-6.63, 6.56, 30.16], [-5.77, 9.44, 29.78], [-8.97, 8.83, 29.8]], "relaxed_positions_A": [[-7.48, 7.48, 6.74], [-5.62, 9.34, 6.84], [-5.61, 9.35, 9.27], [-7.48, 7.48, 9.19], [-7.48, 7.48, 11.86], [-5.61, 9.35, 11.86], [-5.61, 9.35, 14.51], [-7.48, 7.48, 14.51], [-7.48, 7.48, 17.15], [-5.61, 9.35, 17.15], [-5.61, 9.35, 19.8], [-7.48, 7.48, 19.8], [-7.48, 7.48, 22.44], [-5.61, 9.35, 22.44], [-5.63, 9.35, 25.02], [-7.49, 7.47, 25.02], [-7.38, 7.36, 27.41], [-5.7, 9.38, 27.78], [-3.74, 3.74, 6.74], [-1.88, 5.6, 6.84], [-1.87, 5.61, 9.27], [-3.74, 3.74, 9.19], [-3.74, 3.74, 11.86], [-1.87, 5.61, 11.86], [-1.87, 5.61, 14.51], [-3.74, 3.74, 14.51], [-3.74, 3.74, 17.15], [-1.87, 5.61, 17.15], [-1.87, 5.61, 19.8], [-3.74, 3.74, 19.8], [-3.74, 3.74, 22.44], [-1.87, 5.61, 22.44], [-1.85, 5.6, 25.01], [-3.74, 3.72, 25.02], [-3.86, 3.88, 27.38], [-1.78, 5.55, 27.76], [-3.74, 7.48, 6.74], [-5.62, 5.6, 6.84], [-5.61, 5.61, 9.27], [-3.74, 7.48, 9.19], [-3.74, 7.48, 11.86], [-5.61, 5.61, 11.86], [-5.61, 5.61, 14.51], [-3.74, 7.48, 14.51], [-3.74, 7.48, 17.15], [-5.61, 5.61, 17.15], [-5.61, 5.61, 19.8], [-3.74, 7.48, 19.8], [-3.74, 7.48, 22.44], [-5.61, 5.61, 22.44], [-5.62, 5.62, 24.9], [-3.73, 7.48, 25.25], [-3.73, 7.48, 27.77], [-5.64, 5.65, 28.41], [0.0, 0.0, 6.74], [-9.36, 9.34, 6.84], [-9.35, 9.35, 9.27], [-0.0, 0.0, 9.19], [0.0, 0.0, 11.86], [1.87, 1.87, 11.86], [1.87, 1.87, 14.51], [0.0, 0.0, 14.51], [0.0, 0.0, 17.15], [1.87, 1.87, 17.15], [1.87, 1.87, 19.8], [-11.22, 7.48, 19.8], [0.0, 0.0, 22.44], [-9.35, 9.35, 22.44], [-9.36, 9.33, 25.02], [3.72, 3.73, 25.19], [3.64, 3.77, 27.65], [-9.17, 9.06, 27.83], [0.0, 3.74, 6.74], [-1.88, 1.86, 6.84], [-1.87, 1.87, 9.27], [-0.0, 3.74, 9.19], [0.0, 3.74, 11.86], [-1.87, 1.87, 11.86], [-1.87, 1.87, 14.51], [0.0, 3.74, 14.51], [0.0, 3.74, 17.15], [-1.87, 1.87, 17.15], [-1.87, 1.87, 19.8], [0.0, 3.74, 19.8], [0.0, 3.74, 22.44], [-1.87, 1.87, 22.44], [-1.88, 1.87, 25.03], [0.01, 3.73, 25.17], [0.05, 3.68, 27.64], [-2.11, 2.14, 27.79], [-6.11, 5.09, 43.61], [-3.2, 5.92, 43.61], [-2.79, 4.27, 42.58], [-4.88, 6.29, 42.65], [-2.01, 7.16, 42.64], [-5.32, 7.97, 41.35], [-1.58, 5.47, 40.17], [-4.49, 4.64, 40.14], [-3.66, 7.54, 40.14], [-6.17, 5.06, 38.88], [-3.24, 5.87, 38.88], [-2.85, 4.2, 37.59], [-4.92, 6.28, 37.61], [-2.01, 7.12, 37.61], [-5.33, 7.95, 36.37], [-1.62, 5.43, 35.15], [-4.51, 4.61, 35.1], [-3.68, 7.5, 35.11], [-6.21, 5.01, 33.86], [-3.24, 5.83, 33.82], [-2.78, 4.23, 32.44], [-4.97, 6.27, 32.63], [-1.96, 7.11, 32.56], [-5.47, 7.97, 31.39], [-1.62, 5.54, 29.75], [-4.56, 4.67, 30.05], [-3.63, 7.44, 30.52], [-1.13, 3.85, 43.61], [1.79, 4.68, 43.61], [2.2, 3.02, 42.58], [0.11, 5.05, 42.65], [-0.76, 2.17, 42.64], [-4.07, 2.98, 41.35], [-0.33, 0.48, 40.17], [0.49, 3.39, 40.14], [-2.41, 2.56, 40.14], [-1.18, 3.81, 38.88], [1.75, 4.62, 38.88], [2.14, 2.96, 37.59], [0.07, 5.04, 37.61], [-0.76, 2.13, 37.61], [-4.09, 2.96, 36.37], [-0.39, 0.44, 35.19], [0.45, 3.37, 35.12], [-2.45, 2.54, 35.11], [-1.2, 3.81, 33.84], [1.69, 4.58, 33.88], [2.1, 2.87, 32.64], [0.08, 5.06, 32.51], [-0.79, 2.07, 32.68], [-4.03, 2.96, 31.28], [3.32, 4.0, 30.44], [0.28, 3.39, 30.42], [-2.37, 2.37, 29.76], [-7.36, 10.08, 43.61], [-8.19, 7.17, 43.61], [-7.77, 5.51, 42.58], [-9.87, 7.54, 42.65], [-6.99, 8.41, 42.64], [0.92, 1.73, 41.35], [-6.57, 6.72, 40.17], [-5.74, 9.63, 40.14], [-8.65, 8.79, 40.14], [-7.42, 10.05, 38.88], [-8.23, 7.12, 38.88], [-7.83, 5.45, 37.59], [-9.91, 7.53, 37.61], [-7.0, 8.37, 37.61], [0.9, 1.71, 36.37], [-6.6, 6.66, 35.18], [-5.77, 9.58, 35.14], [-8.68, 8.75, 35.15], [-7.45, 10.01, 33.92], [-8.24, 7.09, 33.91], [-7.89, 5.45, 32.61], [-9.93, 7.48, 32.68], [-7.06, 8.35, 32.62], [0.89, 1.62, 31.44], [-6.58, 6.57, 30.1], [-5.78, 9.43, 29.75], [-8.98, 8.81, 29.78]], "largest_force_eV_per_A": 0.019}, "notes_on_the_results": {"warnings": ["The Fermi level has reached r²SCAN's own conduction band, whose carriers hold it back, so the barriers are less sure. The edges are read just behind the relaxed atoms.", "A negative barrier's size isn't reliable, since the edges were corrected after the charge had settled, and the k-mesh misses the band's extremum. It means that there is little or no barrier, and that the other is about the gap."]}, "run_times": ["structure search with the learned potential PET-MAD and D3 (171 atoms): 294 s on 16 vCPUs (AMD EPYC).", "r²SCAN+rVV10 potentials and edges of a bulk crystal in our DFT code (2 atoms): 3 s on 16 vCPUs (AMD EPYC).", "HSE06 band edges of a bulk crystal in our DFT code (2 atoms): 4 s on 16 vCPUs (AMD EPYC).", "r²SCAN+rVV10 relaxation of a slab in our DFT code, 5 runs (81 to 171 atoms): 156 to 1,603 s each on 16 vCPUs (AMD EPYC, Intel Xeon).", "r²SCAN+rVV10 single point of a slab in our DFT code, 2 runs (171 atoms): 404 to 448 s each on 60 vCPUs (AMD EPYC).", "r²SCAN+rVV10 single point of a slab in our DFT code, 3 runs (81 to 90 atoms): 105 to 182 s each on 16 vCPUs (AMD EPYC)."]}